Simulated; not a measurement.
{"formula": "Sr2(Se2O5)(SeO3)", "space_group": "P-1", "property": "Bader charges", "method": {"name": "r²SCAN, with Bader's analysis of the density", "program": "our DFT code", "known_error": "In our tests on over 100 crystals, our DFT code's and VASP's mean charges of an element differed by 0.01 e in the median, and by about 0.3 e at most, in perchlorates, where our DFT code's match a calculation with all the electrons."}, "notes": ["Sites are numbered by element in the order of the structure's list, and are given only where an element's atoms differ by 0.05 e or more.", "A Bader charge is not an oxidation state: in a salt it's usually smaller, and in an alloy it also counts how the atoms share the space.", "Our own script averages the atoms' charges, and gives any maximum of the density on a bond between two like atoms of a non-metal or metalloid to those atoms.", "The remaining notes are on the crystal's structure and ground state.", "The gap in r²SCAN is typically 20 to 30% too narrow, by our tests."], "structure": {"cell": {"a": 5.728, "b": 8.623, "c": 9.164, "alpha": 93.7, "beta": 96.01, "gamma": 99.6}, "sites": [["Sr", "2i", 0.198, 0.329, 0.0341], ["Sr", "2i", 0.26, 0.5448, 0.6506], ["Se", "2i", 0.2006, 0.1726, 0.4141], ["Se", "2i", 0.2916, 0.9415, 0.8188], ["Se", "2i", 0.3341, 0.6853, 0.2425], ["O", "2i", 0.0251, 0.9737, 0.694], ["O", "2i", 0.043, 0.3055, 0.4743], ["O", "2i", 0.0595, 0.5757, 0.1817], ["O", "2i", 0.2004, 0.7576, 0.8633], ["O", "2i", 0.2598, 0.0606, 0.9601], ["O", "2i", 0.3463, 0.259, 0.2833], ["O", "2i", 0.41, 0.6264, 0.4103], ["O", "2i", 0.4939, 0.417, 0.8565]], "relaxed_in": "r²SCAN", "starting_structure": "a guess, made by putting other elements into another crystal's structure, and relaxing or resizing it with learned potentials"}, "values": {"mean_charges_e": {"Sr": 1.69, "Se": 2.04, "O": -1.19}, "charges_of_unlike_sites_e": {"O1": -1.07, "O2": -1.2, "O3": -1.24, "O4": -1.19, "O5": -1.15, "O6": -1.2, "O7": -1.2, "O8": -1.25}, "mean_basin_volumes_Å3": {"Sr": 16.9, "Se": 17.5, "O": 16.5}}, "ground_state": {"method": "r²SCAN", "program": "our DFT code", "energy_above_hull_meV_per_atom": 3, "magnetic_order": "none"}, "run_times": {"this_property": ["Our DFT code, r²SCAN single point with Bader charges (26 atoms, 96 k-points): 28 s on 16 vCPUs (AMD EPYC)."]}}